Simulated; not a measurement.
{"property": "how strain changes a point defect's energies", "host": "4H-SiC", "formula": "SiC", "defect": "P on a site of C paired with a vacancy of Si", "symbol": "P_C–v_Si", "method": "Plane-wave PAW DFT, in a supercell of 160 sites with one k-point away from Γ, Gaussian smearing of 0.01 eV and no symmetry, at 0 K and without vibrations, dispersion or spin–orbit coupling. Each charge starts from its own lowest site, structure and spin, which a search of many sites, rebonded shapes and random moves had found in r²SCAN and HSE06, without strain and with an older build. HSE06 relaxed the atoms to 0.005 eV/Å without strain, and to 0.01 at each strain of the series. DD-r²SCAN and r²SCAN each moved the atoms again, without strain. Each method has its own lattice and elastic constants, and its cutoff's middle is 390 eV in HSE06, 450 eV in DD-r²SCAN and 450 eV in r²SCAN. DD-r²SCAN is a dielectric-dependent global hybrid on r²SCAN, whose 15.1% of exact exchange is the inverse of r²SCAN's optical permittivity. G₀W₀ gives only the slope of the host's gap, on r²SCAN's orbitals and lattice and among 6×6×2 k-points. Each relaxed cell was searched for lower electronic states. A strained one starts from the unstrained structure and magnetic order, so another form may come lower under strain. Dipoles come from the stress less the perfect supercell's, averaged over the defect's own symmetry. Charged formation energies have Kumagai and Oba's correction, with r²SCAN's static permittivity and its slope in the strain. Their dipoles take the band edge's own slope, in place of the program's estimated offset.", "known_error": "Against measurements, and as a share of their mean size, HSE06 missed the volumes of 12 dopants in Si, Ge, GaAs and diamond by 20% on average, the pressure shifts of 16 levels in Si, Ge, GaAs and InP by 19%, and the traceless dipoles of 6 defects in Si and diamond by 26%, with every clear sign right. Most of those levels' shifts are largely the band's own. No other host was checked, and so no oxide or nitride.", "definitions": "Strain and stress are positive in tension. The conventional cell's a lies along x and its b in the plane of x and y, and tensors are listed as xx, yy, zz, yz, xz and xy. The elastic dipole is minus the formation energy's slope in the strain, with the atoms' chemical potentials fixed. The relaxation volume is that energy's slope in the pressure, where 1 Å³ is 6.24 meV/GPa. It's the crystal's change of volume at a fixed number of sites. An atom's listed neighbours are only its nearest, and may leave out bonds that are over about a tenth longer. So these volumes and the series leave out the new site that a vacancy's atom may take elsewhere, which its formation volume and enthalpy would include. A charged defect's values depend on where its electrons go, and have the Fermi level tied to the valence band's top unless they name the conduction band. Where a strain splits either edge, dipoles and slopes take its mean, while the series takes the highest valence state and the lowest conduction one. Under biaxial strain the crystal is a film on the named plane with a free face, and under uniaxial stress a bar along the named direction with free sides, both by linear elasticity. The values hold only for the printed form and its copies under the host's symmetry. Any form on an unlike site or along an unlike bond (basal instead of along c, or the reverse) wasn't strained, though it can lie close in energy and have slopes of the other sign.", "notes": ["By the search it can also take the charge -2, -1 and 0, at which it wasn't strained."], "host_crystal": {"space_group": "P6_3mc", "a_b_c_Å": {"HSE06": [3.073, 3.073, 10.056], "DD-r²SCAN": [3.069, 3.069, 10.048], "r²SCAN": [3.078, 3.078, 10.077]}, "volume_per_atom_Å3": {"HSE06": 10.28, "DD-r²SCAN": 10.25, "r²SCAN": 10.33}, "bulk_modulus_GPa": {"HSE06": 233, "DD-r²SCAN": 235, "r²SCAN": 227}, "elastic_constants_in_HSE06_GPa": {"C11": 528, "C12": 115, "C13": 58, "C33": 577, "C44": 171, "C66": 207}, "band_gap_eV": {"HSE06": 3.15, "DD-r²SCAN": 3.51, "r²SCAN": 2.61}, "gap_under_pressure_meV_per_GPa": {"HSE06": 2.4, "DD-r²SCAN": 3.0, "r²SCAN": 2.2, "G₀W₀": 4.4}, "dipole_to_add_per_unit_charge_for_the_conduction_band_in_HSE06_eV": [-2.6, -2.6, 6.7, 0.0, 0.0, 0.0]}, "states": [{"charge": -3, "net_spin_μB": 0, "structure_in_HSE06": {"point_group_within_0.1_Å": "3m", "in_words": "One P has 3 Si at 2.18 to 2.19 Å, and lies 0.55 Å from a site of C, which in the perfect crystal has 4 neighbours at a mean 1.88 Å. A site of Si, which in the perfect crystal has 4 neighbours at a mean 1.88 Å, is empty, with 1 P at 1.34 Å and 3 C at 2.09 to 2.10 Å from its middle.", "nearest_atoms_Å": ["P 0.00 0.00 0.67", "C 0.00 -1.97 -1.35", "C -1.71 0.98 -1.35", "C 1.72 0.99 -1.36", "Si -1.60 -0.93 1.83", "Si 0.00 1.85 1.83", "Si 1.60 -0.92 1.83"]}, "Bader_charges_and_volumes_in_HSE06": "P -1.70 e and 21.3 Å³; the perfect host's C -2.86 e and 16.3 Å³; the perfect host's Si +2.86 e and 4.3 Å³", "elastic_dipole_eV": {"HSE06": [14.7, 14.7, 13.0, 0.0, 0.0, 0.0], "DD-r²SCAN": [15.7, 15.7, 13.9, 0.0, 0.0, 0.0], "r²SCAN": [14.7, 14.7, 13.0, 0.0, 0.0, 0.0]}, "relaxation_volume_Å3": {"HSE06": 9.7, "DD-r²SCAN": 10.3, "r²SCAN": 10.0}, "relaxation_volume_with_the_Fermi_level_at_the_conduction_band_Å3": {"HSE06": 8.6, "DD-r²SCAN": 8.9, "r²SCAN": 8.9}, "slopes_of_the_formation_energy": {"meV_per_%_of_biaxial_strain": {"(0 0 1)": {"HSE06": -269, "DD-r²SCAN": -289, "r²SCAN": -270}}, "meV_per_%_of_strain_under_uniaxial_stress": {"[1 0 0]": {"HSE06": -106, "DD-r²SCAN": -115, "r²SCAN": -108}}}}], "agreement_of_the_methods": "Each of the defect's volumes and slopes has 3 methods. Of the 4 that aren't close to zero, they agree on every sign, and their range is a median 6% of the largest size.", "series_in_HSE06": {"hydrostatic_pressure": {"volume_change_%": [-1.5, 0.0, 1.5], "pressure_GPa": [3.6, 0.0, -3.38], "band_gap_eV": [3.154, 3.146, 3.137], "charge_-3": {"change_in_formation_energy_meV": [202, 0, -217], "mean_distance_from_P_to_its_3_nearest_Si_Å": [2.18, 2.183, 2.187], "mean_distance_from_an_empty_site_of_Si_to_its_neighbours_Å": [1.873, 1.904, 1.934]}}, "biaxial_strain_on_(0 0 1)": {"strain_%": [-2.0, -1.0, 0.0, 1.0, 2.0], "stress_GPa": [-13.71, -6.58, 0.0, 6.06, 11.62], "volume_change_per_unit_strain": 1.8, "band_gap_eV": [2.986, 3.073, 3.146, 3.145, 3.042], "rise_of_the_valence_top_beyond_its_mean_slope_meV": [14, 3, 0, 62, 158], "charge_-3": {"change_in_formation_energy_meV": [395, 233, 0, -473, -1085], "mean_distance_from_P_to_its_3_nearest_Si_Å": [2.17, 2.175, 2.183, 2.193, 2.204], "mean_distance_from_an_empty_site_of_Si_to_its_neighbours_Å": [1.821, 1.864, 1.904, 1.944, 1.981]}}, "uniaxial_stress_along_[1 0 0]": {"strain_%": [-1.0, 0.0, 1.0], "stress_GPa": [-5.12, 0.0, 4.87], "volume_change_per_unit_strain": 0.71, "band_gap_eV": [3.04, 3.146, 3.068], "rise_of_the_valence_top_beyond_its_mean_slope_meV": [55, 0, 50], "charge_-3": {"change_in_formation_energy_meV": [-68, 0, -264], "mean_distance_from_P_to_its_3_nearest_Si_Å": [2.18, 2.183, 2.187], "mean_distance_from_an_empty_site_of_Si_to_its_neighbours_Å": [1.889, 1.904, 1.92]}}}, "run_times": ["HSE06 relaxation and search for lower states of the perfect supercell, in the DFT code (160 atoms): 23 s on one H100.", "HSE06 relaxation and search for lower states, in the DFT code (159 atoms): 20 s on one H200.", "HSE06 relaxations and searches for lower states under strain of the perfect supercell, in the DFT code, 3 runs (160 atoms): 32 to 58 s each on one H200.", "HSE06 relaxations and searches for lower states under strain, in the DFT code (159 atoms): 134 s on one H200.", "DD-r²SCAN relaxation and search for lower states of the perfect supercell, in the DFT code (160 atoms): 25 s on one H200.", "DD-r²SCAN relaxation and search for lower states, in the DFT code (159 atoms): 23 s on one H200.", "r²SCAN relaxation and search for lower states of the perfect supercell, in the DFT code (160 atoms): 68 s on 8 vCPUs (AMD EPYC).", "r²SCAN relaxation and search for lower states, in the DFT code (159 atoms): 59 s on 8 vCPUs (AMD EPYC)."]}